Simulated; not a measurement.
{"formula": "Fr2AgCmCl6", "space_group": "Fm-3m", "property": "Bader charges", "method": {"name": "r²SCAN+rVV10, with Bader's analysis of the density", "program": "our DFT code", "known_error": "In our tests on over 100 crystals, our DFT code's and VASP's mean charges of an element differed by 0.01 e in the median, and by about 0.3 e at most, in perchlorates, where our DFT code's match a calculation with all the electrons."}, "notes": ["A Bader charge is not an oxidation state: in a salt it's usually smaller, and in an alloy it also counts how the atoms share the space.", "Our own script averages the atoms' charges, and gives any maximum of the density on a bond between two like atoms of a non-metal or metalloid to those atoms.", "The values leave out spin–orbit coupling.", "The remaining notes are on the crystal's structure and ground state.", "Nearly all the compounds of Cm and Fr from which the hull is built are copies of like elements' compounds, so a missing competing phase is likelier than usual.", "The gap of a halide in r²SCAN+rVV10 is typically 25 to 35% too narrow, by our tests.", "With spin–orbit coupling a gap in r²SCAN+rVV10 is usually too narrow, so it needn't be nearer the real one than the gap without.", "r²SCAN+rVV10 can choose the wrong magnetic order, or give one to a crystal that really has none."], "caution": "The crystal's structure or ground state is in some doubt; see the notes after the results.", "values": {"mean_charges_e": {"Fr": 0.89, "Ag": 0.65, "Cm": 2.01, "Cl": -0.74}, "mean_basin_volumes_Å3": {"Fr": 42.7, "Ag": 18.6, "Cm": 18.7, "Cl": 31.7}}, "structure": {"cell": {"a": 10.779}, "sites": [["Fr", "8c", 0.25, 0.25, 0.25], ["Ag", "4a", 0, 0, 0], ["Cm", "4b", 0.5, 0.5, 0.5], ["Cl", "24e", 0.2509, 0, 0]], "relaxed_in": "r²SCAN+rVV10", "starting_structure": "a guess, made by putting other elements into another crystal's structure, with its cell estimated from like compounds, by learned potentials and a fit to DFT's volumes"}, "ground_state": {"method": "r²SCAN+rVV10", "program": "our DFT code", "energy_above_hull_meV_per_atom": 0, "magnetic_order": "ferromagnetic", "kind_of_order_is_decided_in_this_method": false}, "notes_on_the_results": {"notes": ["The remaining notes are on the crystal's structure and ground state.", "The magnetic order is undecided, since the lowest states are too close to rank with confidence. The spins lie 7.6 Å or more apart and hardly couple, so they would be paramagnetic at all but the lowest temperatures."]}, "run_times": {"this_property": ["Our DFT code, r²SCAN+rVV10 single point with Bader charges (10 atoms, 128 k-points, spin-polarised): 82 s on 4 vCPUs (Intel Xeon)."]}}